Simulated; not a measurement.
{"material": "Fm-3m Co₂FeAl(111) on P6₃/mmc InGaO₃(0001)", "family": "metals on semiconductors and insulators", "design": {"substrate": "InGaO3", "film": "Co2FeAl", "fit": 1}, "method": "One abrupt interface between two stoichiometric slabs in vacuum, at 0 K, with the film strained to the substrate. Indices are on the axes of each space group's standard setting. Each crystal was relaxed beforehand in r²SCAN+rVV10 in VASP. The learned potential PET-MAD ranked its faces and endings, and with D3 chose the arrangement, and but for magnetic metals and some other magnets set the film's thinning and inner displacements and each slab's far face, which DFT holds as they are. r²SCAN+rVV10 in our DFT code (PAW, 480 eV, dipole correction) relaxed up to 6 Å on each side of the interface, and the same atoms of each slab alone, for up to three pairs of endings. The values are those of the pair with the highest work of separation less the cost of its two cuts, which is the potential's less what the bare slabs gain in DFT. Band edges are those of the unstrained bulk crystals in HSE06, plus any spin–orbit shift from r²SCAN in VASP, lined up by the atoms' potentials in each slab's middle, and followed to the interface along any field there.", "check_against_measurements": {"summary": "The barriers were compared with published measurements on 249 pairs, whatever face was measured and with a pair's two barriers related by its measured gap, and were 0.45 eV off for electrons and 0.53 for holes (root mean square), with the largest misses on wide gaps. Their differences between two substrates under one metal beat predicting none, though for electrons only narrowly without the gaps of over 5 eV, but those between two metals on one substrate didn't: they were 0.44 eV off against 0.38, though 70% of those measured at 0.2 eV or more had the right sign. The works were compared with those of 62 pairs, mostly from liquid drops on ceramics or glass and then raised by 28% (the median by which the solid metals' calculated surface energies exceed their liquids' measured surface tensions), and were 0.76 J/m² too high on average, most of all on nitrides, SiC and diamond, and their differences were worse than predicting none (1.04 against 0.54 J/m²). The dipole is unchecked. Where two metals' barriers were calculated to differ by 0.65 eV or more, the measured difference was typically a third of that, so a ranking of metals is the calculation's, and may not hold in real contacts. The 25 electron barriers that were calculated at 0.6 eV or less, with 1.5 eV or more for holes, were 0.5 eV too low on average. About a fifth of the library was added after this comparison: most of its magnets, ordered alloys and semimetals, every crystal of over 24 atoms, and those with Pr, Nd or a noble gas. Eleven electron barriers with those metals, seven of them Cr's, were then 0.77 eV off, or 0.43 without Cr on BN, which was 2.2 eV too low. Three more were stopped unfinished.", "properties": {"electron barrier": {"bar": "missed, with an error in a change of substrate of 0.63 eV, against a bar of 0.40 and 1.31 for predicting no change", "least_change_taken_as_resolved": "0.65 eV"}, "hole barrier": {"bar": "missed, with an error in a change of substrate of 0.80 eV, against a bar of 0.40 and 1.71 for predicting no change", "least_change_taken_as_resolved": "0.8 eV"}}, "failed": {"a barrier's change between two metals on one substrate": "an error of 0.44 eV, against a bar of 0.40 and 0.38 for predicting no change", "work of separation": "an error in a change of 1.04 J/m², against a bar of 0.45 and 0.54 for predicting no change"}}, "known_limit": "Against measurements of liquid metals on crystals with a gap, this method's works of separation did worse than predicting no change. They are those of ideal, clean faces, and can be many times the measured ones, above all on diamond, SiC and nitrides.", "warnings": ["Nothing tests how far the two crystals would react in time, or whether this interface could be grown. Other faces, endings or oxygen contents can give very different values."], "caution": "Some of these results are doubtful; see the notes after them.", "substrate": {"formula": "InGaO3", "space_group": "P6_3/mmc", "lattice_lengths_A": [3.322, 3.322, 12.027], "face": "(0001)", "cells_in_the_ending": 2, "outer_planes_before_relaxing": "GaO, O₂ at 2.0 Å", "on_the_relaxed_bare_face": "each element's outermost atom lies at a depth of 0.0 Å for O, 0.7 Å for Ga and 3.5 Å for In", "hse06_gap_eV": 3.3, "r2scan_rvv10_gap_without_spin_orbit_coupling_eV": 2.19, "spin_orbit_coupling_included": true, "bare_ionisation_energy_eV": 8.01, "bare_electron_affinity_eV": 4.71}, "film": {"formula": "Co2FeAl", "space_group": "Fm-3m", "lattice_lengths_A": [5.644, 5.644, 5.644], "face": "(111)", "cells_in_the_ending": 1, "outer_planes_before_relaxing": "Al, Co at 0.8 Å, Fe at 1.6 Å, Co at 2.4 Å", "on_the_relaxed_bare_face": "each element's outermost atom lies at a depth of 0.0 Å for Al, 0.9 Å for Co and 1.5 Å for Fe", "note": "The lattice lengths are the unstrained crystal's, and the bare levels the strained film's.", "bare_work_function_eV": 4.22}, "fit": "3 cells of Co₂FeAl(111) on 4 of InGaO₃(0001), with [11-2] along [11-20], in 38.2 Å² and 108 atoms; the film is strained by −3.9% and −3.9% in the plane and +4.3% along its normal", "values": {"electron_barrier_eV": -0.1, "hole_barrier_eV": 3.4, "work_of_separation_J_per_m2": 1.91, "shortest_distance_across_A": 1.76, "interface_dipole_eV": -0.39}, "standard_errors": {"electron_barrier_eV": 0.2, "hole_barrier_eV": 0.2, "interface_dipole_eV": 0.25, "shortest_distance_across_A": 0.05}, "definitions": {"electron_barrier_eV": "The substrate's conduction edge less the Fermi level.", "hole_barrier_eV": "The Fermi level less the substrate's valence edge.", "work_of_separation_J_per_m2": "The energy to part the interface into two relaxed slabs, with the film still strained.", "shortest_distance_across_A": "The shortest distance between an atom of the substrate and one of the film.", "interface_dipole_eV": "How far joining raises the film's levels against the substrate's, from where a common vacuum level puts them.", "standard_errors": "Rough allowances for tied endings, a field in a slab, charge in r²SCAN's bands or a semimetal's gap on the k-mesh. They aren't statistical, and leave out the method's own error."}, "search": ["the learned potential PET-MAD, with D3's dispersion, relaxed 30 placings of 3 pairs of endings, and has a work of separation of 2.07 J/m² for this one", "InGaO₃(0001) is made neutral by a partly filled outer plane, and ends, before relaxing and in 2 cells of its face, in GaO, O₂ at 2.0 Å", "Co₂FeAl ends, before relaxing and in one cell of its face, in Al, Co at 0.8 Å, Fe at 1.6 Å, Co at 2.4 Å", "the potential has no spin, and was given Ni in place of Co and Cr in place of Fe", "in the search, ferromagnetic Co₂FeAl kept its bulk's structure throughout"], "other_endings": ["in the same DFT with Co₂FeAl ending in Co, Fe at 0.8 Å, Co at 1.6 Å, Al at 2.4 Å, which ranks 0.03 J/m² behind: electron barrier −0.04 eV, hole barrier 3.34 eV, dipole −0.70 eV and work of separation 1.92 J/m², with a bare work function of 3.97 eV for Co₂FeAl and Fe–O nearest across (its joined cell's furthest atom, of O, moved 3.40 Å; less sure, for charge in r²SCAN's own bands, a negative barrier, a rearranged joined cell and the start of a reaction or of mixing)", "in the same DFT with Co₂FeAl ending in Fe, Co at 0.8 Å, Al at 1.6 Å, Co at 2.4 Å, which ranks 0.78 J/m² behind: electron barrier 0.78 eV, hole barrier 2.51 eV, dipole −1.31 eV and work of separation 1.47 J/m², with a bare work function of 4.18 eV for Co₂FeAl and Fe–O nearest across (its joined cell's furthest atom, of O, moved 2.15 Å; less sure, for a rearranged joined cell, the start of a reaction or of mixing and an unsettled relaxation)", "another pair of endings ties with the first, in this ranking or in the potential's alone, so its values could have come first"], "bonding": "shortest distance across 1.76 Å (Al–O, the film's atom first); contacts within 1.17 times their covalent radii and 0.7 Å of both atoms' shortest: Al–O 5.2 per nm² at 1.76–1.78 Å, Co–Ga 2.6 per nm² at 2.57 Å", "structure": {"cell_A": [[-6.643, 0.0, 0.0], [3.322, -5.753, 0.0], [0.0, 0.0, 48.0]], "symbols": "Ga O O O In In O O Ga O Ga O O O In In O O Ga O Ga O O O In In O O O Ga Ga O O O In In O O Ga O Ga O O O In In O O Ga O Ga O O O In In O O O Ga Co Fe Co Al Co Fe Co Al Co Fe Co Al Co Fe Co Al Co Fe Co Al Co Fe Co Al Co Fe Co Al Co Fe Co Al Co Fe Co Al Co Fe Co Al Co Fe Co Al Co Fe Co Al", "substrate_atoms": 60, "positions_from_the_learned_potential_A": [[-1.29, -4.58, 8.08], [-2.06, -3.11, 7.38], [-0.04, -1.94, 9.94], [-1.62, -4.77, 9.86], [1.62, -2.9, 10.9], [-1.63, -2.86, 11.05], [-1.67, -0.96, 12.06], [-3.31, -3.83, 11.98], [-1.66, -0.96, 13.98], [1.66, -2.88, 13.98], [-3.32, -3.84, 13.98], [-1.66, -2.88, 13.98], [-1.66, -0.96, 15.93], [-3.32, -3.84, 15.93], [1.66, -2.88, 16.98], [-1.66, -2.88, 16.98], [-0.0, -1.92, 18.04], [-1.66, -4.79, 18.04], [-0.0, -1.92, 19.99], [1.66, -2.88, 19.99], [-1.66, -4.79, 19.99], [-1.66, -2.88, 19.99], [-0.0, -1.93, 21.91], [-1.59, -4.78, 22.04], [1.66, -2.88, 22.88], [-1.65, -2.84, 23.06], [-1.7, -0.92, 23.97], [-3.25, -3.95, 24.13], [-4.53, -2.78, 26.2], [-3.21, -4.26, 25.98], [-2.95, -1.71, 8.08], [-3.72, -0.23, 7.38], [1.62, -4.82, 9.94], [-3.28, -1.89, 9.86], [-0.04, -0.02, 10.9], [0.03, -5.73, 11.05], [-0.01, -3.84, 12.06], [-4.97, -0.95, 11.98], [-0.0, -3.84, 13.98], [0.0, 0.0, 13.98], [-4.98, -0.96, 13.98], [-3.32, 0.0, 13.98], [-0.0, -3.84, 15.93], [-4.98, -0.96, 15.93], [0.0, 0.0, 16.98], [-3.32, 0.0, 16.98], [1.66, -4.79, 18.04], [-3.32, -1.92, 18.04], [1.66, -4.79, 19.99], [0.0, 0.0, 19.99], [-3.32, -1.92, 19.99], [-3.32, 0.0, 19.99], [1.6, -4.77, 21.96], [-3.33, -1.96, 21.96], [-0.04, -0.02, 22.91], [-3.34, -0.06, 23.05], [0.06, -3.36, 24.33], [-5.08, -0.99, 24.07], [-0.28, -0.45, 26.23], [0.62, -1.91, 25.43], [-4.31, -2.41, 40.62], [-5.42, -0.49, 39.77], [0.11, -2.41, 38.92], [-4.31, -2.41, 38.08], [-5.42, -0.49, 37.23], [0.11, -2.41, 36.38], [-4.31, -2.41, 35.53], [-5.42, -0.49, 34.68], [0.11, -2.41, 33.83], [-4.31, -2.41, 32.98], [-5.42, -0.49, 32.13], [0.11, -2.41, 31.28], [-4.31, -2.41, 30.43], [-5.42, -0.49, 29.58], [0.11, -2.41, 28.73], [-4.31, -2.41, 27.88], [-0.99, -4.33, 40.62], [-2.1, -2.41, 39.77], [-3.21, -4.33, 38.92], [-0.99, -4.33, 38.08], [-2.1, -2.41, 37.23], [-3.21, -4.33, 36.38], [-0.99, -4.33, 35.53], [-2.1, -2.41, 34.68], [-3.21, -4.33, 33.83], [-0.99, -4.33, 32.98], [-2.1, -2.41, 32.13], [-3.21, -4.33, 31.28], [-0.99, -4.33, 30.43], [-2.1, -2.41, 29.58], [-3.21, -4.33, 28.73], [-0.99, -4.33, 27.88], [-0.99, -0.49, 40.62], [1.22, -4.33, 39.77], [-3.21, -0.49, 38.92], [-0.99, -0.49, 38.08], [1.22, -4.33, 37.23], [-3.21, -0.49, 36.38], [-0.99, -0.49, 35.53], [1.22, -4.33, 34.68], [-3.21, -0.49, 33.83], [-0.99, -0.49, 32.98], [1.22, -4.33, 32.13], [-3.21, -0.49, 31.28], [-0.99, -0.49, 30.43], [1.22, -4.33, 29.58], [-3.21, -0.49, 28.73], [-0.99, -0.49, 27.88]], "relaxed_positions_A": [[-1.29, -4.58, 8.08], [-2.06, -3.11, 7.38], [-0.04, -1.94, 9.94], [-1.62, -4.77, 9.86], [1.62, -2.9, 10.9], [-1.63, -2.86, 11.05], [-1.67, -0.96, 12.06], [-3.31, -3.83, 11.98], [-1.66, -0.96, 13.98], [1.66, -2.88, 13.98], [-3.32, -3.84, 13.98], [-1.66, -2.88, 13.98], [-1.66, -0.96, 15.93], [-3.32, -3.84, 15.93], [1.66, -2.88, 16.98], [-1.66, -2.88, 16.98], [0.0, -1.92, 18.04], [-1.66, -4.79, 18.04], [0.0, -1.92, 19.99], [1.66, -2.88, 19.99], [-1.66, -4.79, 19.99], [-1.66, -2.88, 19.99], [-0.01, -1.93, 21.9], [-1.61, -4.78, 22.02], [1.67, -2.89, 22.86], [-1.66, -2.85, 23.07], [-1.72, -0.93, 23.95], [-3.24, -3.96, 24.18], [-4.52, -2.7, 26.21], [-3.24, -4.23, 26.08], [-2.95, -1.71, 8.08], [-3.72, -0.23, 7.38], [1.62, -4.82, 9.94], [-3.28, -1.89, 9.86], [-0.04, -0.02, 10.9], [0.03, -5.73, 11.05], [-0.01, -3.84, 12.06], [-4.97, -0.95, 11.98], [0.0, -3.84, 13.98], [0.0, 0.0, 13.98], [-4.98, -0.96, 13.98], [-3.32, 0.0, 13.98], [0.0, -3.84, 15.93], [-4.98, -0.96, 15.93], [0.0, 0.0, 16.98], [-3.32, 0.0, 16.98], [1.66, -4.79, 18.04], [-3.32, -1.92, 18.04], [1.66, -4.79, 19.99], [0.0, 0.0, 19.99], [-3.32, -1.92, 19.99], [-3.32, 0.0, 19.99], [1.61, -4.78, 21.95], [-3.33, -1.96, 21.94], [-0.05, -0.01, 22.95], [-3.35, -0.04, 23.06], [0.07, -3.39, 24.3], [-5.07, -1.0, 24.02], [-0.27, -0.51, 26.14], [0.65, -1.94, 25.41], [-4.17, -2.4, 40.46], [-5.28, -0.48, 39.61], [0.26, -2.4, 38.76], [-4.17, -2.4, 37.91], [-5.28, -0.48, 37.06], [0.26, -2.4, 36.21], [-4.17, -2.4, 35.36], [-5.28, -0.48, 34.51], [0.26, -2.4, 33.66], [-4.17, -2.4, 32.83], [-5.28, -0.47, 32.03], [0.26, -2.4, 31.24], [-4.18, -2.39, 30.36], [-5.28, -0.47, 29.44], [0.25, -2.41, 28.91], [-4.22, -2.29, 27.89], [-0.85, -4.32, 40.46], [-1.96, -2.4, 39.61], [-3.07, -4.32, 38.76], [-0.85, -4.32, 37.91], [-1.96, -2.4, 37.06], [-3.07, -4.32, 36.21], [-0.85, -4.32, 35.36], [-1.96, -2.4, 34.51], [-3.07, -4.32, 33.66], [-0.85, -4.32, 32.84], [-1.96, -2.41, 32.02], [-3.06, -4.32, 31.14], [-0.84, -4.32, 30.36], [-1.97, -2.4, 29.43], [-3.04, -4.31, 28.63], [-0.79, -4.31, 27.88], [-0.85, -0.48, 40.46], [1.36, -4.32, 39.61], [-3.07, -0.48, 38.76], [-0.85, -0.48, 37.91], [1.36, -4.32, 37.06], [-3.07, -0.48, 36.21], [-0.85, -0.48, 35.36], [1.36, -4.32, 34.51], [-3.07, -0.48, 33.66], [-0.85, -0.48, 32.83], [1.38, -4.32, 32.02], [-3.06, -0.48, 31.22], [-0.84, -0.49, 30.35], [1.4, -4.32, 29.41], [-3.05, -0.47, 28.85], [-0.87, -0.61, 27.81]], "largest_force_eV_per_A": 0.055}, "notes_on_the_results": {"warnings": ["InGaO₃'s bare levels, and so the dipole, are those of its partly filled plane, and may be far from a real surface's. So may the line-up, where the crystals hardly bond.", "The Fermi level has reached r²SCAN's own conduction band, whose carriers hold it back, so the barriers are less sure. The edges are read just behind the relaxed atoms.", "A negative barrier's size isn't reliable, since the edges were corrected after the charge had settled, and the k-mesh misses the band's extremum. It means that there is little or no barrier, and that the other is about the gap.", "The joined cell has rearranged, moving an atom of Ga in InGaO₃ by 1.5 Å, and another search could end elsewhere."]}, "run_times": ["structure search with the learned potential PET-MAD and D3 (108 atoms): 300 s on 16 vCPUs (AMD EPYC).", "r²SCAN+rVV10 potentials and edges of a bulk crystal in our DFT code (10 atoms): 6 s on 16 vCPUs (AMD EPYC).", "HSE06 band edges of a bulk crystal in our DFT code (10 atoms): 8 s on 16 vCPUs (AMD EPYC).", "r²SCAN+rVV10 relaxation of a slab in our DFT code, 9 runs (48 to 108 atoms): 61 to 4,044 s each on 16 vCPUs (AMD EPYC, Intel Xeon).", "r²SCAN+rVV10 single point of a slab in our DFT code, 3 runs (108 atoms): 368 to 1,405 s each on 60 vCPUs (Intel Xeon).", "r²SCAN+rVV10 single point of a slab in our DFT code, 4 runs (48 to 60 atoms): 59 to 400 s each on 16 vCPUs (AMD EPYC, Intel Xeon)."]}